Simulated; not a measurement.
{"material": "Fm-3m VN(100) on F-43m InSb(100)", "family": "metals on semiconductors and insulators", "design": {"substrate": "InSb", "film": "VN", "fit": 1}, "method": "One abrupt interface between two stoichiometric slabs in vacuum, at 0 K, with the film strained to the substrate. Indices are on the axes of each space group's standard setting. Each crystal was relaxed beforehand in r²SCAN+rVV10 in VASP. The learned potential PET-MAD ranked its faces and endings, and with D3 chose the arrangement, and but for magnetic metals and some other magnets set the film's thinning and inner displacements and each slab's far face, which DFT holds as they are. r²SCAN+rVV10 in our DFT code (PAW, 480 eV, dipole correction) relaxed up to 6 Å on each side of the interface, and the same atoms of each slab alone, for up to three pairs of endings. The values are those of the pair with the highest work of separation less the cost of its two cuts, which is the potential's less what the bare slabs gain in DFT. Band edges are those of the unstrained bulk crystals in HSE06, plus any spin–orbit shift from r²SCAN in VASP, lined up by the atoms' potentials in each slab's middle, and followed to the interface along any field there.", "check_against_measurements": {"summary": "The barriers were compared with published measurements on 249 pairs, whatever face was measured and with a pair's two barriers related by its measured gap, and were 0.45 eV off for electrons and 0.53 for holes (root mean square), with the largest misses on wide gaps. Their differences between two substrates under one metal beat predicting none, though for electrons only narrowly without the gaps of over 5 eV, but those between two metals on one substrate didn't: they were 0.44 eV off against 0.38, though 70% of those measured at 0.2 eV or more had the right sign. The works were compared with those of 62 pairs, mostly from liquid drops on ceramics or glass and then raised by 28% (the median by which the solid metals' calculated surface energies exceed their liquids' measured surface tensions), and were 0.76 J/m² too high on average, most of all on nitrides, SiC and diamond, and their differences were worse than predicting none (1.04 against 0.54 J/m²). The dipole is unchecked. Where two metals' barriers were calculated to differ by 0.65 eV or more, the measured difference was typically a third of that, so a ranking of metals is the calculation's, and may not hold in real contacts. The 25 electron barriers that were calculated at 0.6 eV or less, with 1.5 eV or more for holes, were 0.5 eV too low on average. About a fifth of the library was added after this comparison: most of its magnets, ordered alloys and semimetals, every crystal of over 24 atoms, and those with Pr, Nd or a noble gas. Eleven electron barriers with those metals, seven of them Cr's, were then 0.77 eV off, or 0.43 without Cr on BN, which was 2.2 eV too low. Three more were stopped unfinished.", "properties": {"electron barrier": {"bar": "missed, with an error in a change of substrate of 0.63 eV, against a bar of 0.40 and 1.31 for predicting no change", "least_change_taken_as_resolved": "0.65 eV"}, "hole barrier": {"bar": "missed, with an error in a change of substrate of 0.80 eV, against a bar of 0.40 and 1.71 for predicting no change", "least_change_taken_as_resolved": "0.8 eV"}}, "failed": {"a barrier's change between two metals on one substrate": "an error of 0.44 eV, against a bar of 0.40 and 0.38 for predicting no change", "work of separation": "an error in a change of 1.04 J/m², against a bar of 0.45 and 0.54 for predicting no change"}}, "known_limit": "Against measurements of liquid metals on crystals with a gap, this method's works of separation did worse than predicting no change. They are those of ideal, clean faces, and can be many times the measured ones, above all on diamond, SiC and nitrides. Our DFT code often warns that a k-mesh, which is shifted off Γ, lacks the crystal's symmetry. For 107 bulk crystals with that warning, the HSE06 gaps were within 0.1 eV of VASP's. Its effect on the slabs is untested.", "warnings": ["VN is taken to have no magnetic order, and so has no spin here, whether or not r²SCAN would give it a moment.", "Nothing tests how far the two crystals would react in time, or whether this interface could be grown. Other faces, endings or oxygen contents can give very different values."], "caution": "Some of these results are doubtful; see the notes after them.", "substrate": {"formula": "InSb", "space_group": "F-43m", "lattice_lengths_A": [6.528, 6.528, 6.528], "face": "(100)", "cells_in_the_ending": 2, "outer_planes_before_relaxing": "In, Sb₂ at 1.6 Å", "on_the_relaxed_bare_face": "each element's outermost atom lies at a depth of 0.0 Å for In and 0.1 Å for Sb", "hse06_gap_eV": 0.09, "r2scan_rvv10_gap_without_spin_orbit_coupling_eV": 0.09, "spin_orbit_coupling_included": true, "bare_ionisation_energy_eV": 4.36, "bare_electron_affinity_eV": 4.28}, "film": {"formula": "VN", "space_group": "Fm-3m", "lattice_lengths_A": [4.099, 4.099, 4.099], "face": "(100)", "cells_in_the_ending": 1, "outer_planes_before_relaxing": "VN, VN at 2.0 Å", "on_the_relaxed_bare_face": "each element's outermost atom lies at a depth of 0.0 Å for N and 0.3 Å for V", "note": "The lattice lengths are the unstrained crystal's, and the bare levels the strained film's.", "bare_work_function_eV": 3.67}, "fit": "5 cells of VN(100) on 2 of InSb(100), with [031] along [001], in 42.6 Å² and 88 atoms; the film is strained by +0.7% and +0.7% in the plane and −0.1% along its normal", "values": {"electron_barrier_eV": -0.17, "hole_barrier_eV": 0.26, "work_of_separation_J_per_m2": 0.78, "shortest_distance_across_A": 2.67, "interface_dipole_eV": -0.43}, "standard_errors": {"electron_barrier_eV": 0.2, "hole_barrier_eV": 0.2, "interface_dipole_eV": 0.2}, "definitions": {"electron_barrier_eV": "The substrate's conduction edge less the Fermi level.", "hole_barrier_eV": "The Fermi level less the substrate's valence edge.", "work_of_separation_J_per_m2": "The energy to part the interface into two relaxed slabs, with the film still strained.", "shortest_distance_across_A": "The shortest distance between an atom of the substrate and one of the film.", "interface_dipole_eV": "How far joining raises the film's levels against the substrate's, from where a common vacuum level puts them.", "standard_errors": "Rough allowances for tied endings, a field in a slab, charge in r²SCAN's bands or a semimetal's gap on the k-mesh. They aren't statistical, and leave out the method's own error."}, "search": ["the learned potential PET-MAD, with D3's dispersion, relaxed 32 placings of 2 pairs of endings, and has a work of separation of 0.94 J/m² for this one", "InSb(100) is made neutral by a partly filled outer plane, and ends, before relaxing and in 2 cells of its face, in In, Sb₂ at 1.6 Å", "VN ends, before relaxing and in one cell of its face, in VN, VN at 2.0 Å"], "other_endings": ["in the same DFT with InSb ending in Sb, In₂ at 1.6 Å, which ranks 0.08 J/m² behind: electron barrier −0.13 eV, hole barrier 0.22 eV, dipole −1.20 eV and work of separation 0.97 J/m², with a bare ionisation energy of 5.09 eV for InSb and N–Sb nearest across (its joined cell's furthest atom, of Sb, moved 1.52 Å; less sure, for a field in a slab, a negative barrier and a rearranged joined cell)"], "bonding": "shortest distance across 2.67 Å (N–In, the film's atom first); contacts within 1.17 times their covalent radii and 0.7 Å of both atoms' shortest: V–Sb 4.7 per nm² at 2.84–2.85 Å, V–In 4.7 per nm² at 2.94–3.01 Å", "structure": {"cell_A": [[4.616, 4.616, 0.0], [-4.616, 4.616, 0.0], [0.0, 0.0, 46.08]], "symbols": "In Sb Sb In In Sb Sb In In Sb Sb In In Sb Sb In In Sb Sb In In Sb Sb In In Sb Sb In V N V N V N V N V N V N V N V N V N V N V N V N V N V N V N V N V N V N V N V N V N V N V N V N V N V N V N V N V N V N", "substrate_atoms": 28, "positions_from_the_learned_potential_A": [[-2.29, 6.9, 6.73], [-0.36, 2.31, 6.7], [0.4, 6.92, 6.7], [-4.61, 4.61, 8.4], [0.0, 4.61, 8.4], [2.31, 4.6, 10.05], [-2.3, 4.63, 10.06], [-2.31, 6.92, 11.67], [-2.31, 2.31, 11.67], [0.0, 2.31, 13.3], [0.0, 6.92, 13.3], [-4.62, 4.62, 14.93], [0.0, 4.62, 14.93], [2.31, 4.62, 16.56], [-2.31, 4.62, 16.56], [2.31, 2.31, 18.2], [-2.31, 2.31, 18.2], [-0.0, 2.31, 19.83], [0.0, 6.92, 19.83], [-4.62, 4.62, 21.46], [0.0, 4.62, 21.46], [2.25, 4.67, 23.09], [-2.25, 4.55, 23.1], [-2.3, 6.93, 24.64], [2.3, 6.91, 24.87], [0.11, 1.55, 26.3], [-0.1, 7.76, 26.3], [-0.06, 4.64, 26.32], [-3.28, 3.96, 39.14], [-1.42, 4.89, 39.38], [0.42, 1.2, 37.34], [-3.27, 3.97, 37.24], [-3.28, 3.97, 35.21], [0.42, 1.2, 35.21], [0.59, 1.46, 33.29], [-3.21, 4.17, 33.17], [-3.34, 4.22, 31.01], [0.55, 1.42, 31.17], [0.32, 1.45, 29.14], [-3.17, 4.15, 29.11], [-0.51, 3.04, 39.14], [1.35, 3.97, 39.38], [-1.42, 4.89, 37.34], [-0.5, 3.05, 37.24], [-0.51, 3.04, 35.21], [-1.43, 4.89, 35.21], [-1.39, 5.14, 33.27], [-0.42, 3.25, 33.18], [-0.48, 3.07, 31.11], [-1.38, 5.02, 31.18], [-1.34, 5.17, 29.27], [-0.46, 3.28, 29.14], [0.42, 5.81, 39.14], [2.27, 6.74, 39.38], [-0.5, 7.66, 37.34], [0.43, 5.82, 37.24], [0.42, 5.81, 35.21], [-0.51, 7.66, 35.21], [-0.43, 7.97, 33.3], [0.47, 6.02, 33.17], [0.38, 6.03, 31.06], [-0.45, 7.9, 31.16], [-0.4, 7.69, 29.13], [0.53, 5.97, 29.02], [3.19, 4.89, 39.14], [0.42, 1.2, 39.38], [2.27, 6.74, 37.34], [3.2, 4.89, 37.24], [3.19, 4.89, 35.21], [2.26, 6.74, 35.21], [-2.28, 2.39, 33.27], [3.28, 5.14, 33.16], [3.3, 5.17, 31.05], [2.27, 6.94, 31.18], [-2.25, 2.27, 29.27], [3.26, 5.06, 29.02], [-2.35, 6.73, 39.14], [-0.5, 7.66, 39.38], [1.35, 3.97, 37.34], [-2.34, 6.74, 37.24], [-2.35, 6.74, 35.21], [1.34, 3.97, 35.21], [1.46, 4.25, 33.28], [-2.26, 6.97, 33.16], [-2.14, 6.9, 31.04], [1.42, 4.17, 31.16], [1.5, 4.24, 29.29], [2.31, 2.33, 29.05]], "relaxed_positions_A": [[-2.29, 6.9, 6.73], [-0.36, 2.31, 6.7], [0.4, 6.92, 6.7], [-4.61, 4.61, 8.4], [0.0, 4.61, 8.4], [2.31, 4.6, 10.05], [-2.3, 4.63, 10.06], [-2.31, 6.92, 11.67], [-2.31, 2.31, 11.67], [0.0, 2.31, 13.3], [0.0, 6.92, 13.3], [-4.62, 4.62, 14.93], [0.0, 4.62, 14.93], [2.31, 4.62, 16.56], [-2.31, 4.62, 16.56], [2.31, 2.31, 18.2], [-2.31, 2.31, 18.2], [0.0, 2.31, 19.83], [0.0, 6.92, 19.83], [-4.62, 4.62, 21.46], [0.0, 4.62, 21.46], [2.25, 4.68, 23.09], [-2.25, 4.56, 23.09], [-2.3, 6.93, 24.65], [2.3, 6.93, 24.87], [0.11, 1.5, 26.27], [-0.1, 7.78, 26.27], [-0.08, 4.59, 26.77], [-3.21, 4.27, 39.13], [-1.36, 5.19, 39.37], [0.49, 1.5, 37.32], [-3.2, 4.27, 37.23], [-3.21, 4.27, 35.2], [0.48, 1.5, 35.2], [0.59, 1.46, 33.25], [-3.21, 4.21, 33.16], [-3.35, 4.32, 31.04], [0.57, 1.52, 31.16], [0.28, 1.48, 29.12], [-3.2, 4.24, 28.99], [-0.44, 3.34, 39.13], [1.41, 4.27, 39.37], [-1.36, 5.19, 37.32], [-0.43, 3.35, 37.23], [-0.44, 3.34, 35.2], [-1.36, 5.19, 35.2], [-1.44, 5.24, 33.22], [-0.42, 3.37, 33.19], [-0.46, 3.18, 31.12], [-1.39, 5.09, 31.16], [-1.54, 5.22, 29.24], [-0.46, 3.35, 29.11], [0.48, 6.11, 39.13], [2.34, 7.04, 39.37], [-0.43, 7.96, 37.32], [0.49, 6.12, 37.23], [0.48, 6.11, 35.2], [-0.44, 7.96, 35.2], [-0.47, 7.8, 33.23], [0.47, 6.1, 33.13], [0.33, 6.14, 31.01], [-0.46, 8.04, 31.13], [-0.26, 7.79, 29.1], [0.5, 5.97, 29.0], [3.25, 5.19, 39.13], [0.49, 1.5, 39.37], [2.34, 7.04, 37.32], [3.26, 5.19, 37.23], [3.25, 5.19, 35.2], [2.33, 7.04, 35.2], [-2.22, 2.36, 33.16], [3.35, 5.16, 33.15], [3.31, 5.34, 31.08], [2.23, 7.07, 31.14], [-2.28, 2.37, 29.25], [3.26, 5.14, 29.01], [-2.29, 7.04, 39.13], [-0.43, 7.96, 39.37], [1.41, 4.27, 37.32], [-2.28, 7.04, 37.23], [-2.29, 7.04, 35.2], [1.41, 4.27, 35.2], [1.5, 4.45, 33.23], [-2.32, 7.09, 33.15], [-2.1, 6.99, 31.06], [1.42, 4.28, 31.14], [1.6, 4.29, 29.26], [2.32, 2.42, 29.05]], "largest_force_eV_per_A": 0.078}, "notes_on_the_results": {"warnings": ["InSb's bare levels, and so the dipole, are those of its partly filled plane, and may be far from a real surface's. So may the line-up, where the crystals hardly bond.", "r²SCAN inverts InSb's bands, at least with spin–orbit coupling, so its shifts are those of its p and s levels at Γ, which were told apart once beforehand. Its edges are less sure for that.", "The Fermi level has reached r²SCAN's own conduction band, whose carriers hold it back, so the barriers are less sure. The edges are read just behind the relaxed atoms.", "A negative barrier's size isn't reliable, since the edges were corrected after the charge had settled, and the k-mesh misses the band's extremum. It means that there is little or no barrier, and that the other is about the gap.", "The joined cell has rearranged, moving an atom of In in InSb by 1.2 Å, and another search could end elsewhere.", "Alone, the slab of InSb has rearranged, moving an atom of In by 1.4 Å, much as in the joined cell. Its bare levels are that slab's, and the work is measured against it."]}, "run_times": ["structure search with the learned potential PET-MAD and D3 (88 atoms): 240 s on 16 vCPUs (AMD EPYC).", "r²SCAN+rVV10 potentials and edges of a bulk crystal in our DFT code (2 atoms): 5 s on 16 vCPUs (AMD EPYC).", "HSE06 band edges of a bulk crystal in our DFT code (2 atoms): 6 s on 16 vCPUs (AMD EPYC).", "r²SCAN+rVV10 relaxation of a slab in our DFT code, 8 runs (28 to 88 atoms): 55 to 2,169 s each on 16 vCPUs (AMD EPYC, Intel Xeon).", "r²SCAN+rVV10 single point of a slab in our DFT code, 5 runs (28 to 88 atoms): 52 to 252 s each on 16 vCPUs (Intel Xeon)."]}